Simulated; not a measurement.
{"film": "amorphous In–Ga–Zn oxide (In:Ga:Zn = 2:1:3)", "defect": "one added F", "series": "Added F atoms in amorphous In–Ga–Zn oxide (In:Ga:Zn = 2:1:3), from site to site", "method": "Plane-wave PAW DFT in our DFT code, at the one k-point (¼, ¼, ¼) and at the film's own fixed lattice. r²SCAN found the structures, with the middle of a smooth cutoff at 330 eV in the searches and then at 540 eV. HSE06, DD-PBE0 and HISS are single points at those structures, at 510 eV. DD-PBE0 has 1/ε∞ = 0.26 of exact exchange, by the film's calculated ε∞, and HISS is a double range-separated hybrid. An even number of electrons was relaxed without spin, and then tested for a lower magnetic state in r²SCAN, but not in the hybrids. \"HSE06, relaxed\" is no single point, but has each structure converged again in HSE06. At each charge DFT relaxed starting structures about the site. Where a first round of those gave a form of the wanted sort, with an even number of electrons, a learned potential proposed more. The lowest form of that sort was taken, which needn't be the lowest in the cell. Where hops were searched, it then settled, step by step, into any lower minimum that it reaches with its charge kept, either over less than 0.2 eV or, if that minimum is no hop away, by a way no higher than its lowest hop. The film wasn't annealed about it. Only the ion F⁻ was searched, between the film's atoms or in the place of an O that it pushes out. The first starts lay within about 3.5 Å of the chosen O, and were followed wherever they relaxed to. A hop moves the defect by over 1.5 Å, or changes which anions are bonded to each other. It keeps its charge all the way, and in r²SCAN has a barrier back of at least 0.15 eV. Ways on which the charge leaves for a band weren't aimed at, and don't count. A move of under 2.5 Å counts only if the ion both loses a metal and gains one. Changing places with an O was hardly searched. A hop may only cross the void that it's in, and leaving that can take several times as much, so the lowest doesn't show how mobile it is. A hop's barrier is r²SCAN's highest saddle over the start, with no zero-point energy or correction for images. Where it has several, those within 0.1 eV of that one were tested too, and some lower ones, as where its prefactor is large. Its rate adds the waiting time over any of them that lengthens the wait by a quarter or more in some method. An untested one may still be the slowest. A rate is along that one way, and counts no time in any minimum but the start. A hop's end may fall further. A single hop may be undone, so these aren't the activation energies of diffusion. Climbing-image nudged elastic bands (NEBs) ran towards the likeliest neighbouring minima. A saddle was sought at each hump, and any that converged was relaxed down both sides, until saddles, or NEBs with no hump, joined the two ends, or a few rounds had run. The lowest hops found are given, with each sort of end in turn. Rates are from harmonic transition-state theory with quantum modes and no thermal expansion, times Skodje and Truhlar's tunnelling factor for a parabolic barrier. A prefactor is one saddle's rate divided by exp(−barrier/kT), so it includes the zero-point energy, which the barrier leaves out. Every method's rate has r²SCAN's prefactor, in which any other mode within 15 cm⁻¹ of zero counts as 15. The modes are the whole cell's, at the lower cutoff. Structures and charges are r²SCAN's. A way that was still unjoined after a few rounds of NEBs was dropped, unless those put it under every joined hop, in which case more were run. In, Ga and Zn count as bonded to O, F or N within 2.65, 2.35 and 2.5 Å, and to Cl within 0.35 more. Two anions are bonded within 2.1 Å, or 2.3 with Cl. A metal's count of O leaves out an added O₂. Its bond to O is broken or made if it passes that length by 0.15 Å on both sides.", "film's_making": "The film is modelled by 7 cubic, periodic and stoichiometric cells of 162 atoms, with no surface and no hydrogen of their own. A learned potential cooled each from a melt, at 10 K/ps from 1,900 to 700 K, at no pressure. 3 more of this film's cells were dropped for beginning to crystallise. r²SCAN relaxed the cells to zero pressure, though a cube keeps a shear stress of about 1 GPa, and aged them: it put a vacancy (neutral, and +2) or a proton at each O, or a hydride beside each metal atom, relaxed, undid that and relaxed again, and kept any form that was over 0.04 eV lower with no O–O or metal–metal bond. A wider search can still find lower ones. A sputtered or ALD film isn't made so, and its structure may differ.", "known_errors": "At 14 sites of seven such defects in two compositions, r²SCAN's search was repeated with about twice the starts and paths. Two, of F and Cl in an O's place, found lower starts and hadn't ended. Of the others' 14 lowest barriers, eight stayed within 0.05 eV, and six fell, by 3 to 23%, so a lower hop is often missed. Converged again in cells four times as large, in r²SCAN at the lower cutoff, 13 barriers moved by 0.06 eV (root mean square; 4% of their mean), and one of them by about 20%. Another, which moves 26 atoms, didn't converge there. At the same structures, 94 r²SCAN barriers, none of them O₂'s, differed in VASP by 0.05 eV (root mean square; 4% of their mean), and the oxide ion's by 9%. Against the RPA at the same structures, 131 barriers of F, Cl, N₂ and the oxide ion differed by 8% in r²SCAN, 4% in HSE06, 5% in DD-PBE0 and 14% in HISS (root mean squares, over their mean of 1.3 eV). These defects' prefactors weren't tested, and nor was the harmonic approximation.", "lab_check": "We know of no measured barrier or rate that is surely this defect's, so these values are unchecked.", "cell": {"atoms": "In24 Ga12 Zn36 O90", "side_Å": 12.69, "film's_density_g/cm³": 6.06}, "site": "cell 3, site 135, an O that was chosen at random, apart from its cell's others", "charges": [{"charge": "−1", "start": {"it_is": "a fluoride ion", "its_anions": [{"atom": "F", "its_metals_(and_how_many_O_each_has)": "Zn at 2.06 Å (3 O), In at 2.19 Å (4 O), Zn at 2.44 Å (4 O), In at 2.54 Å (5 O)", "Bader_charge_e": -0.81}]}, "search": "21 relaxations at neighbouring places, 25 NEBs and 26 saddles, some of which may be the same", "hops": [{"hop": "F moves to another place", "its_move_Å": 2.54, "its_metals": {"kept": "InZn", "lost": "InZn", "gained": "In"}, "saddles_on_the_way": 1, "film's_change": {"furthest_move": "F by 2.54 Å", "move_over_0.5_Å": "1 F and 1 O"}, "saddle": {"its_unstable_mode_moves_most": "F", "its_anions": [{"atom": "F", "its_metals_(and_how_many_O_each_has)": "Zn at 1.92 Å (3 O), In at 2.08 Å (5 O)", "Bader_charge_e": -0.8}], "atoms_within_3.5_Å_of_the_moving_F_xyz": "F 0.00 0.00 0.00; Zn 0.84 1.55 0.77; In -1.42 -1.48 -0.36; O -2.32 0.39 -0.93; O 0.27 -2.51 0.55; O 1.19 0.24 2.28; O 0.51 2.39 -0.96; O 2.72 -0.77 -0.29; Zn -1.32 1.72 -1.86; O -0.27 -1.96 -2.09; In 0.11 -1.49 2.59; In 1.63 -2.43 -1.12; Zn 1.29 1.73 -2.59; O -1.93 -1.75 2.18", "imaginary_wavenumber_cm⁻¹": 97}, "end": {"it_is": "a fluoride ion", "its_anions": [{"atom": "F", "its_metals_(and_how_many_O_each_has)": "Zn at 2.09 Å (3 O), In at 2.29 Å (4 O), In at 2.57 Å (5 O)", "Bader_charge_e": -0.81}]}, "end_over_the_start_eV": {"r²SCAN": 0.54, "HSE06": 0.58, "DD-PBE0": 0.59, "HISS": 0.7, "HSE06, relaxed": 0.58}, "barrier_eV": {"r²SCAN": 0.75, "HSE06": 0.78, "DD-PBE0": 0.78, "HISS": 0.82, "HSE06, relaxed": 0.78}, "barrier's_range_across_methods": {"eV": 0.08, "percent_of_their_mean": 10}, "zero-point_change_eV": -0.01, "rates": {"100 °C": {"prefactor_THz": 3.0, "log10_of_the_rate_per_second": {"r²SCAN": 2.4, "HSE06": 2.0, "DD-PBE0": 1.9, "HISS": 1.3, "HSE06, relaxed": 1.9}, "range_in_decades": 1.1}, "250 °C": {"prefactor_THz": 2.9, "log10_of_the_rate_per_second": {"r²SCAN": 5.3, "HSE06": 5.0, "DD-PBE0": 5.0, "HISS": 4.5, "HSE06, relaxed": 4.9}, "range_in_decades": 0.8}, "400 °C": {"prefactor_THz": 2.9, "log10_of_the_rate_per_second": {"r²SCAN": 6.9, "HSE06": 6.7, "DD-PBE0": 6.6, "HISS": 6.3, "HSE06, relaxed": 6.6}, "range_in_decades": 0.6}}}, {"hop": "F moves to another place", "its_move_Å": 3.34, "its_metals": {"kept": "Zn", "lost": "In2Zn", "gained": "InZn"}, "saddles_on_the_way": 2, "film's_change": {"furthest_move": "F by 3.34 Å", "move_over_0.5_Å": "1 F, 4 O and 4 Zn", "bonds_broken": "2 In–O and 5 Zn–O", "bonds_made": "2 In–O and 7 Zn–O"}, "saddle": {"its_unstable_mode_moves_most": "F", "its_anions": [{"atom": "F", "its_metals_(and_how_many_O_each_has)": "Zn at 1.93 Å (4 O), In at 2.03 Å (4 O)", "Bader_charge_e": -0.78}], "atoms_within_3.5_Å_of_the_moving_F_xyz": "F 0.00 0.00 0.00; Zn 0.71 -0.01 1.80; In -0.10 1.44 -1.43; O -1.52 -0.77 1.83; O -1.30 -0.33 -2.27; O 1.73 -1.67 1.18; O 1.96 0.87 -1.64; Zn -2.54 0.61 1.21; In 2.29 -1.22 -1.36; O 0.20 3.00 -0.05; O 0.64 -2.23 -1.99; O 1.66 1.66 2.20; Ga -2.93 -0.89 -1.50; Zn -1.83 -2.63 1.20", "imaginary_wavenumber_cm⁻¹": 73}, "end": {"it_is": "a fluoride ion", "its_anions": [{"atom": "F", "its_metals_(and_how_many_O_each_has)": "Zn at 2.02 Å (3 O), Zn at 2.03 Å (3 O), In at 2.19 Å (4 O)", "Bader_charge_e": -0.8}]}, "end_over_the_start_eV": {"r²SCAN": 0.86, "HSE06": 0.99, "DD-PBE0": 1.0, "HISS": 1.25, "HSE06, relaxed": 0.99}, "barrier_eV": {"r²SCAN": 1.47, "HSE06": 1.56, "DD-PBE0": 1.58, "HISS": 1.8, "HSE06, relaxed": 1.54}, "barrier's_range_across_methods": {"eV": 0.33, "percent_of_their_mean": 21}, "zero-point_change_eV": -0.07, "other_saddles_that_slow_it": [{"over_r²SCAN's_highest_eV": {"r²SCAN": -0.01, "HSE06": -0.02, "DD-PBE0": -0.03, "HISS": -0.06}, "imaginary_wavenumber_cm⁻¹": 50, "zero-point_change_eV": -0.05, "prefactor_THz": {"100 °C": 180.0, "250 °C": 150.0, "400 °C": 140.0}}], "rates": {"100 °C": {"prefactor_THz": 2200.0, "log10_of_the_rate_per_second": {"r²SCAN": -5.4, "HSE06": -6.5, "DD-PBE0": -6.7, "HISS": -9.4, "HSE06, relaxed": -6.4}, "range_in_decades": 4.0}, "250 °C": {"prefactor_THz": 1800.0, "log10_of_the_rate_per_second": {"r²SCAN": 0.1, "HSE06": -0.6, "DD-PBE0": -0.8, "HISS": -2.7, "HSE06, relaxed": -0.5}, "range_in_decades": 2.8}, "400 °C": {"prefactor_THz": 1700.0, "log10_of_the_rate_per_second": {"r²SCAN": 3.2, "HSE06": 2.6, "DD-PBE0": 2.5, "HISS": 1.1, "HSE06, relaxed": 2.7}, "range_in_decades": 2.2}}, "notes": ["Its prefactor is unusually large, as the modes are much softer at the saddle. The harmonic rate may be too high.", "Its rates count the other saddle given too, while the barrier and the prefactor beside them are those of r²SCAN's highest alone. A height over it is from single points at both saddles, as the search left them, with spin tested only at a narrow gap. Relaxed HSE06 takes HSE06's."]}], "barriers_of_the_other_hops_that_were_found,_in_r²SCAN_at_the_lower_cutoff_eV": [1.49, 1.58, 2.04], "notes": ["r²SCAN's search also met a minimum 0.57 eV under the start, with the defect 4.4 Å away and 2 of the atoms moved by over 0.5 Å."]}], "note_on_the_runs": "A run of rough relaxations has up to four, with the time of all and the steps of the longest.", "run_times": ["rough r²SCAN relaxations of a search, in our DFT code, 6 runs (163 atoms): 99 to 1,041 s each on 4 vCPUs (AMD EPYC, AMD EPYC 9755, Intel Xeon).", "rough r²SCAN bands, with their saddles and descents, in our DFT code, 25 runs (163 atoms): 366 to 11,471 s each on 4 vCPUs (AMD EPYC, AMD EPYC 9755, Intel Xeon).", "r²SCAN saddle search and single point, in our DFT code, 2 runs (163 atoms): 261 to 559 s each on 8 vCPUs (Intel Xeon).", "single points in HSE06, DD-PBE0, HISS, with the search for lower states, in our DFT code, 4 runs (163 atoms): 38 to 47 s each on one H100.", "HSE06 saddle search and single point, in our DFT code, 2 runs (163 atoms): 31 to 33 s each on one H100.", "r²SCAN relaxation and single point, in our DFT code, 2 runs (163 atoms): 174 to 244 s each on 8 vCPUs (AMD EPYC, Intel Xeon).", "HSE06 relaxation and single point, in our DFT code, 2 runs (163 atoms): 24 to 28 s each on one H100.", "the whole cell's rough r²SCAN force constants, by finite differences, in our DFT code, 4 runs (163 atoms): 182 to 209 s each on one H100.", "single points in r²SCAN, HSE06, DD-PBE0, HISS, with the search for lower states, in our DFT code, 2 runs (163 atoms): 50 to 107 s each on one H100."]}